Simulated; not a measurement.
{"series": "The ideal strength of hcp crystals in uniaxial strain normal to (1 0 -1 0)", "what_changes": "the crystal", "about": "These values are gathered from the members' own records, and the series may have further members that aren't given here. A pair of members is compared in the methods that have both. The methods disagree on it if two put it in opposite orders, each by more than any stated margin, and it's otherwise too close to tell if one is within that margin. Signs are counted likewise. A percentage is null where the mean size is within the margin. Agreement between methods doesn't show that they're right.", "quantities": [{"quantity": "the peak stress, in GPa", "methods_and_checks": ["The ideal strength is the first peak of the true stress against the engineering strain, along a path that keeps the cell's periodicity and the symmetry that the load leaves. It is an upper bound for a crystal with no defects, and real ones usually fail far below it. Each functional followed its own path in VASP 6.6.1 (a patched build). Values of this sort haven't been checked against measurements."], "members": [{"member": "hcp Co", "note": "In PBEsol the path becomes unstable at about 12.4% strain and 31.2 GPa, which is 81% of its highest stress, by a long elastic wave that runs along about (1, 0, 0) in x, y and z and moves the atoms along (0, 0, 1). Beyond that the crystal would leave this path. It may fail there, or turn into a less symmetric form that carries more, which wasn't followed. r²SCAN wrongly puts hcp Co 33 meV an atom above fcc, and in it the basal planes gain about 4 meV an atom by pairing up, even with no load. Where the load's symmetry allows, its path falls into that form, so an early peak of its own is probably the functional's fault.", "PBEsol": 38.7, "r2SCAN": 32.2, "RPBE": 30.2}, {"member": "hcp Ru", "note": "In r²SCAN the path becomes unstable at about 13.3% strain and 45.4 GPa, which is 92% of its highest stress, by a soft phonon at q = (0.625, -0.25, 0.5). Beyond that the crystal would leave this path. It may fail there, or turn into a less symmetric form that carries more, which wasn't followed.", "r2SCAN": 49.4, "PBEsol": 51.9, "RPBE": 43.3}], "agreement": {"margin": 0.2, "all methods": {"on_each_member's_sign": {"agree": 2, "disagree": 0}, "on_each_pair's_order": {"agree": 1, "disagree": 0}}, "r2SCAN against PBEsol": {"on_each_member's_sign": {"agree": 2, "disagree": 0}, "on_each_pair's_order": {"agree": 1, "disagree": 0}, "mean_difference": -4.5, "mean_absolute_difference_as_percent_of_the_mean_size": 9.9, "mean_absolute_difference_in_changes_between_members_as_percent_of_their_mean_size": 30.3}, "RPBE against PBEsol": {"on_each_member's_sign": {"agree": 2, "disagree": 0}, "on_each_pair's_order": {"agree": 1, "disagree": 0}, "mean_difference": -8.55, "mean_absolute_difference_as_percent_of_the_mean_size": 18.9, "mean_absolute_difference_in_changes_between_members_as_percent_of_their_mean_size": 0.8}}}, {"quantity": "the strain at the peak, in per cent", "methods_and_checks": ["The ideal strength is the first peak of the true stress against the engineering strain, along a path that keeps the cell's periodicity and the symmetry that the load leaves. It is an upper bound for a crystal with no defects, and real ones usually fail far below it. Each functional followed its own path in VASP 6.6.1 (a patched build). Values of this sort haven't been checked against measurements."], "members": [{"member": "hcp Co", "note": "In PBEsol the path becomes unstable at about 12.4% strain and 31.2 GPa, which is 81% of its highest stress, by a long elastic wave that runs along about (1, 0, 0) in x, y and z and moves the atoms along (0, 0, 1). Beyond that the crystal would leave this path. It may fail there, or turn into a less symmetric form that carries more, which wasn't followed. r²SCAN wrongly puts hcp Co 33 meV an atom above fcc, and in it the basal planes gain about 4 meV an atom by pairing up, even with no load. Where the load's symmetry allows, its path falls into that form, so an early peak of its own is probably the functional's fault.", "PBEsol": 27.0, "r2SCAN": 36.0, "RPBE": 27.0}, {"member": "hcp Ru", "note": "In r²SCAN the path becomes unstable at about 13.3% strain and 45.4 GPa, which is 92% of its highest stress, by a soft phonon at q = (0.625, -0.25, 0.5). Beyond that the crystal would leave this path. It may fail there, or turn into a less symmetric form that carries more, which wasn't followed.", "r2SCAN": 19.4, "PBEsol": 21.0, "RPBE": 18.0}], "agreement": {"margin": 2.0, "all methods": {"on_each_member's_sign": {"agree": 2, "disagree": 0}, "on_each_pair's_order": {"agree": 1, "disagree": 0}}, "r2SCAN against PBEsol": {"on_each_member's_sign": {"agree": 2, "disagree": 0}, "on_each_pair's_order": {"agree": 1, "disagree": 0}, "mean_difference": 3.7, "mean_absolute_difference_as_percent_of_the_mean_size": 22.1, "mean_absolute_difference_in_changes_between_members_as_percent_of_their_mean_size": 176.7}, "RPBE against PBEsol": {"on_each_member's_sign": {"agree": 2, "disagree": 0}, "on_each_pair's_order": {"agree": 1, "disagree": 0}, "mean_difference": -1.5, "mean_absolute_difference_as_percent_of_the_mean_size": 6.2, "mean_absolute_difference_in_changes_between_members_as_percent_of_their_mean_size": 50.0}}}]}